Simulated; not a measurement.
{"formula": "Sr2Zr3O8", "space_group": "C2/m", "property": "lattice thermal conductivity", "of": {"temperature_K": 300}, "method": {"name": "the phonons' Boltzmann equation with three-phonon, four-phonon and isotope scattering, and wave-like tunnelling between branches, on forces from r²SCAN", "program": "The DFT code, phono3py 4.13 and FourPhonon 1.3, with our own scripts for the force constants", "known_error": "In our test of r²SCAN near 300 K on 44 crystals that are bonded in three dimensions, it lay typically 13% above single crystals' measured values and 50% above polycrystals', and one in ten was off by a factor of 2."}, "notes": ["The crystal is taken as perfectly ordered, and any mixing of its elements on one kind of site, as in a solid solution, would usually lower the conductivity, and greatly if their masses differ widely.", "The conductivity is a mean over directions, for the perfect lattice as it is at 0 K, whether or not that survives to this temperature.", "The force constants were fitted to the forces in 108 randomly displaced supercells, with Born charges found by perturbation theory with r²SCAN.", "The strongest bonds set the cubic forces' share, which says little of a loosely held atom.", "The carriers' medians are weighted by the heat that each mode carries, and that of the free path needn't be the product of the other two. These medians follow whichever modes still carry the heat, so more scattering can raise them.", "Branches are counted from the lowest at each wavevector.", "The phonons' mesh has 630 wavevectors, and a listed mode's share of the heat is that of all its equivalent wavevectors together. The modes nearest Γ also stand for the longer waves that the mesh misses, so their shares, and those of the lowest frequencies, depend on the mesh.", "Tunnelling between branches is in the conductivity, and is left out of the shares of the heat and of the medians.", "The grains' walls are taken to scatter every phonon. The values by axis within one grain have the bulk crystal's tunnelling.", "An element's sites are numbered in the order in which the structure lists them.", "Wavevectors q are in the reciprocal axes of the conventional cell.", "The remaining notes are on the crystal's structure and ground state.", "The gap in r²SCAN is typically 20 to 30% too narrow, by our tests."], "structure": {"cell": {"a": 11.857, "b": 6.581, "c": 5.492, "beta": 110.93}, "sites": [["Sr", "4i", 0.2801, 0, 0.842], ["Zr", "2a", 0, 0, 0], ["Zr", "4h", 0, 0.2631, 0.5], ["O", "4i", 0.0966, 0, 0.4079], ["O", "4i", 0.3972, 0, 0.5465], ["O", "8j", 0.1037, 0.2163, 0.8916]], "relaxed_in": "r²SCAN", "starting_structure": "a guess, made by putting other elements into a structure that a learned potential had relaxed, and scaling its cell"}, "values": {"conductivity_W_per_m_K": 6.5, "conductivity_by_axis_W_per_m_K": {"a": 5.3, "b": 6.6, "c": 7.7}, "principal_conductivities_W_per_m_K": [5.1, 6.6, 7.8], "isotopically_pure_conductivity_W_per_m_K": 6.5, "conductivity_in_100_nm_grains_W_per_m_K": 4.0, "conductivity_by_axis_within_one_100_nm_grain_W_per_m_K": {"a": 3.1, "b": 4.2, "c": 4.7}, "frequency_below_which_heat_is_carried_in_100_nm_grains_cm-1": {"50%": 74, "90%": 213}, "percent_of_heat_by_the_lowest_three_branches_in_100_nm_grains": 71, "lattice_thermal_diffusivity_mm2_per_s": 3.0, "isochoric_heat_capacity_MJ_per_m3_K": 2.14, "heat_carriers": {"median_free_path_nm": 55, "median_speed_km_per_s": 3.0, "median_lifetime_ps": 16, "percent_of_heat_capacity_that_carries_half_the_heat": 0.65}, "frequency_below_which_heat_is_carried_cm-1": {"50%": 56, "90%": 152}, "percent_of_heat_by_frequency_cm-1": {"0 to 50": 44, "50 to 100": 38, "100 to 150": 8, "150 to 200": 4, "200 to 250": 1, "250 to 300": 2, "over 300": 3}, "percent_of_heat_by_branch": {"1": 25, "2": 31, "3": 26, "4": 2, "5": 2, "6": 1, "7 to 39": 13}, "modes_that_carry_the_most_heat": [{"branch": 3, "at": "q = (1/5, 0, 0)", "equivalent_wavevectors": 2, "frequency_cm-1": 34, "speed_km_per_s": 5.5, "lifetime_ps": 67, "percent_of_heat": 3.3}, {"branch": 3, "at": "q = (0, 0, 1/9)", "equivalent_wavevectors": 2, "frequency_cm-1": 46, "speed_km_per_s": 6.3, "lifetime_ps": 36, "percent_of_heat": 2.8}, {"branch": 1, "at": "q = (1/5, 0, −1/9)", "equivalent_wavevectors": 2, "frequency_cm-1": 21, "speed_km_per_s": 3.0, "lifetime_ps": 150, "percent_of_heat": 2.8}, {"branch": 3, "at": "q = (1/5, 0, −1/9)", "equivalent_wavevectors": 2, "frequency_cm-1": 50, "speed_km_per_s": 6.5, "lifetime_ps": 29, "percent_of_heat": 2.4}, {"branch": 3, "at": "q = (0, 1/7, 0)", "equivalent_wavevectors": 2, "frequency_cm-1": 49, "speed_km_per_s": 6.4, "lifetime_ps": 26, "percent_of_heat": 2.4}, {"branch": 3, "at": "q = (1/5, 1/7, 0)", "equivalent_wavevectors": 4, "frequency_cm-1": 56, "speed_km_per_s": 6.1, "lifetime_ps": 18, "percent_of_heat": 2.2}, {"branch": 2, "at": "q = (1/5, 1/7, 0)", "equivalent_wavevectors": 4, "frequency_cm-1": 33, "speed_km_per_s": 3.5, "lifetime_ps": 52, "percent_of_heat": 2.2}, {"branch": 3, "at": "q = (1/5, 1/7, −1/9)", "equivalent_wavevectors": 4, "frequency_cm-1": 65, "speed_km_per_s": 5.8, "lifetime_ps": 19, "percent_of_heat": 2.1}], "heat_capacity_weighted_anharmonic_linewidth_percent_of_frequency": 2.2, "cubic_forces_at_classical_thermal_displacements_percent_of_harmonic": 15, "four_phonon_percent_of_heat_carrying_phonons_scattering": 4, "tunnelling_percent_of_conductivity": 5}, "ground_state": {"method": "r²SCAN", "program": "dft", "energy_above_hull_meV_per_atom": 62, "magnetic_order": "none"}, "notes_on_the_results": {"notes": ["The direction of the lowest principal value lies 5° from the normal to b and c.", "The conductivity would be 4% higher without four-phonon scattering, and unchanged in the relaxation-time approximation.", "Our own correction for the longest sound waves, which phono3py's mesh samples poorly, gives 15% of the conductivity.", "Tunnelling isn't calculated again for the mean values without four-phonon scattering, with one isotope of each element and in grains, but is held at 0.33 W/(m K).", "By the fitted force constants, the lowest optical mode at Γ is 106 cm⁻¹, with 59% of its kinetic energy on Zr (59% on Zr2) and 37% on Sr; and the lowest mode of the waves that double the cell, at q = (1/2, 1/2, 1/2), is 61 cm⁻¹, with 46% of its kinetic energy on Zr (23% on Zr2 and 23% on Zr1), 33% on Sr and 21% on O (10% on O2).", "A separate calculation of its harmonic spectrum, by frozen waves, found no imaginary mode at its own wavevectors."]}, "run_times": {"this_property": ["Drawing of randomly displaced supercells: 1 s on 4 vCPUs (AMD EPYC).", "r²SCAN single point, 40 runs: from 12 s (39 atoms, 4 k-points) to 32 s (52 atoms, 4 k-points) on 4 vCPUs (AMD EPYC), summing to 13 min.", "r²SCAN single point, 72 runs: from 7 s (39 atoms, 12 k-points) to 22 s (65 atoms, 12 k-points) on 16 vCPUs (AMD EPYC), summing to 15 min.", "r²SCAN DFPT permittivity and Born charges with their ground state (13 atoms, 48 k-points, further k-points of its own for the field's response): 11 s on 16 vCPUs (AMD EPYC).", "phono3py and FourPhonon, phonon Boltzmann transport with three-phonon scattering and randomly sampled four-phonon processes, after a fit of force constants to given forces (13 atoms, 630 three-phonon q-points): 6.7 min on 16 vCPUs (AMD EPYC).", "Together these used 6.8 vCPU-hours."]}}